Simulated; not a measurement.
{"series": "Adsorption of AcOH on α-Al₂O₃(1-102)", "what_changes": "how the surface is ended", "about": "These values are gathered from the members' own records, and the series may have further members that aren't given here. A pair of members is compared in the methods that have both. The methods disagree on it if two put it in opposite orders, each by more than any stated margin, and it's otherwise too close to tell if one is within that margin. Signs are counted likewise. A percentage is null where the mean size is within the margin. Agreement between methods doesn't show that they're right.", "quantities": [{"quantity": "adsorption energy, in eV", "methods_and_checks": ["Plane-wave PAW DFT, with one adsorbate in a periodic slab's cell. A learned potential proposed the poses, r²SCAN+rVV10 relaxed the best, and the other functionals took its lowest structure, which they relaxed again on metals and left as it was elsewhere, so another form may be lower in them. Each value is for the lowest structure found in which the adsorbate stays whole, counted from the clean slab and the free adsorbate, and is negative for binding. A member that reacted in every start, or in effect in its lowest structure, is missing. Reactions weren't searched for and no barrier was calculated, so a member with no remark on a lower product may be only metastable too. Members can also differ in their cell, as each one's coverage shows, and unlike surfaces in their slab's thickness and in how fully they're ended."], "members": [{"member": "bare α-Al₂O₃(1-102)", "note": "0.8 per nm²; O bonded to the surface's Al at 1.85 Å; the search also met a lower product of a reaction, at -3.14 eV in r²SCAN+rVV10", "r²SCAN+rVV10": -2.04, "rev-vdW-DF2": -1.79, "RPBE-D3": -1.51, "HSE06-D3": -1.92, "ωB97M-V": -2.04}, {"member": "fluorinated α-Al₂O₃(1-102), with 8.2 terminal F and 8.2 bridging F per nm²", "note": "0.8 per nm²; O bonded to the surface's Al at 1.76 Å, hydrogen-bonded, with 2 Al–O and 2 Al–F bonds of the slab opened; counted from a metastable form of the clean slab; its class is unchecked against measurements", "r²SCAN+rVV10": -2.51, "rev-vdW-DF2": -2.21, "RPBE-D3": -1.97, "HSE06-D3": -2.41, "ωB97M-V": -2.48}, {"member": "hydroxylated α-Al₂O₃(1-102), with 4.1 terminal OH and 4.1 bridging OH per nm²", "note": "0.8 per nm²; O bonded to the surface's Al at 1.78 Å, hydrogen-bonded, with 4 Al–O bonds of the slab opened; counted from a metastable form of the clean slab; its class is unchecked against measurements", "r²SCAN+rVV10": -2.07, "rev-vdW-DF2": -1.77, "RPBE-D3": -1.5, "HSE06-D3": -1.91, "ωB97M-V": -2.09}], "agreement": {"margin": 0.05, "all methods": {"on_each_member's_sign": {"agree": 3, "disagree": 0}, "on_each_pair's_order": {"agree": 2, "disagree": 0, "too_close_to_tell": 1}}, "rev-vdW-DF2 against r²SCAN+rVV10": {"on_each_member's_sign": {"agree": 3, "disagree": 0}, "on_each_pair's_order": {"agree": 2, "disagree": 0, "too_close_to_tell": 1}, "mean_difference": 0.283, "mean_absolute_difference_as_percent_of_the_mean_size": 12.8, "mean_absolute_difference_in_changes_between_members_as_percent_of_their_mean_size": 10.6}, "RPBE-D3 against r²SCAN+rVV10": {"on_each_member's_sign": {"agree": 3, "disagree": 0}, "on_each_pair's_order": {"agree": 2, "disagree": 0, "too_close_to_tell": 1}, "mean_difference": 0.547, "mean_absolute_difference_as_percent_of_the_mean_size": 24.8, "mean_absolute_difference_in_changes_between_members_as_percent_of_their_mean_size": 8.5}, "HSE06-D3 against r²SCAN+rVV10": {"on_each_member's_sign": {"agree": 3, "disagree": 0}, "on_each_pair's_order": {"agree": 2, "disagree": 0, "too_close_to_tell": 1}, "mean_difference": 0.127, "mean_absolute_difference_as_percent_of_the_mean_size": 5.7, "mean_absolute_difference_in_changes_between_members_as_percent_of_their_mean_size": 12.8}, "ωB97M-V against r²SCAN+rVV10": {"on_each_member's_sign": {"agree": 3, "disagree": 0}, "on_each_pair's_order": {"agree": 2, "disagree": 0, "too_close_to_tell": 1}, "mean_difference": 0.00333, "mean_absolute_difference_as_percent_of_the_mean_size": 0.8, "mean_absolute_difference_in_changes_between_members_as_percent_of_their_mean_size": 10.6}}}]}